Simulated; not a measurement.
{"what": "One Ar atom of 25 eV hits Si(100)-(2×1), with one H on each dimer atom, after 6.8 exchanges per nm² of H for F, along the normal, as an ion from a plasma would", "aimed_at": "a point 0.1 Å from the highest Si atom", "series": "Other records change one of the energy, the projectile, the angle, the aim and the surface.", "method": "Born–Oppenheimer dynamics on r²SCAN forces from plane-wave PAW DFT in VASP, at a cutoff of 400 eV, with the PAW files Si_GW, H_GW, F_GW_new and Ar_GW, the Γ point, Gaussian smearing of 0.08 eV and no dipole correction. Our script moved the atoms by velocity Verlet, with a varying time step. The slab was relaxed in r²SCAN, to forces of 0.02 eV/Å, and starts at rest, with no thermal or zero-point motion. The Ar arrives as a neutral atom with 25 eV far from the surface, and stands for an ion that has been neutralised on its way in. The atoms at the slab's back are on weak springs, with friction and a mass of at least 16 daltons, so that they take up the shock as a deep solid would. Atoms over 6.1 Å to the side of the first contact have a weaker friction, which takes up what would have spread sideways, unless the projectile has touched them or they're off their sites. Spin-polarised states are tried as atoms come loose. They're also tried every 70 steps while a bond is broken. If a trial's state is lower, and the atom or group that gains the moment is loose, that gets the difference back as motion, having been pulled back by too high a state. Otherwise the difference is lost. Whatever comes clear of the slab is taken out of the cell, and its energy is corrected for the rest of its way by calculating it and the slab apart. The run ends 60 fs after the last atom had 1 eV or was on its way out, or at a limit of time or steps. It goes on for up to 510 fs after the hardest collision while a halogen, or a projectile heavier than He, is driven in and most of the energy is potential, since it may then rebound. If a bond has changed, an atom other than H is over 2 Å from its place, or the slab has gained or lost an atom, it's then relaxed with its back held, which is a sudden quench.", "surface": "The slab was cut from the bulk crystal, with 7 atomic layers and an H-capped back. The lowest 2 layers and their H are held. This is the flat monohydride, whereas a wafer that was last cleaned in HF is rougher and richer in H. The modified layer is the lowest of 10,784 structures that a search on learned potentials tried, of which r²SCAN+rVV10 in our DFT code relaxed and ranked the best. It needn't be the form that a plasma leaves. For this impact it was repeated sideways, to 2 times the area and thickened by 2.7 Å of its crystal. The cell is Si₁₄₄F₁₆H₃₂, over 236 Å², and 13.1 Å thick. Here only 64 atoms count as its back, and the rest are free. Before the impact, as judged by distance, 16 of the cell's 16 F atoms are already bonded to the host (as 16 SiF).", "known_errors": "This is one trajectory, and no yield or mean. The first collision changes smoothly with the aim and the energy, but what leaves and what damage stays can change wholly with a shift of a few tenths of an Å, as a real surface's vibrations would bring. The surface is undamaged, where one under a plasma is soon disordered. The electrons stay in their ground state, so an ion's neutralisation energy and any heating of the electrons are left out. Along the part of its path that lies no more than 1 Å outside the slab, Lindhard and Scharff's formula puts the projectile's loss to them at 0.4 eV (2% of its energy), which is only a rough guide for so slow an atom. The usual cells' sizes and frictions were tested with the learned potential NEP89 and a ZBL repulsion, on 780 impacts of Ar at 25 to 75 eV on 13 surfaces, against cells of about 800 to 1,500 atoms, which for the amorphous ones were wider but no deeper. The projectile's fate was the same in 97%, and the energy that it kept differed by a mean 0.4% of the impact's. Where either cell lost an atom off its top, both lost as many in about 70%. The counts of broken bonds differed by 28% of their mean. This sort of impact hasn't been checked against measurements.", "depths": "Depths count down from the host's top, which is the highest atom of its own elements in the slab at rest, outside any loose molecule, and are negative above that. Bonds are judged by distance.", "first_atoms_near_the_line_of_flight_in_r²SCAN": [{"atom": "F", "depth_Å": -1.51, "off_the_line_by_Å": 0.59, "bonded_to": "1 Si", "its_shortest_bond_Å": 1.61, "Bader_charge_e": -0.84}, {"atom": "Si", "depth_Å": 0.0, "off_the_line_by_Å": 0.1, "bonded_to": "3 Si and 1 F", "its_shortest_bond_Å": 1.61, "Bader_charge_e": 0.81}, {"atom": "Si", "depth_Å": 1.2, "off_the_line_by_Å": 1.95, "bonded_to": "4 Si", "its_shortest_bond_Å": 2.35}, {"atom": "Si", "depth_Å": 3.99, "off_the_line_by_Å": 1.18, "bonded_to": "4 Si", "its_shortest_bond_Å": 2.34}], "outcome_in_r²SCAN": "The Ar is reflected, and keeps 0.75 eV (3.0% of its energy). Nothing else leaves within 388 fs. Once relaxed, atoms of the slab that have moved by over 1 Å: 1 F (it began 1.5 Å above the host's top). The furthest move is 7.34 Å. Bonds between its remaining atoms that are broken: 1 Si–F and 1 Si–Si. New ones: 2 Si–F (1.77 Å).", "the_trajectory_in_r²SCAN": {"fs": 388, "steps": 178, "the_projectile's_greatest_depth_Å": -0.94, "its_closest_approaches_Å": {"F": 1.59, "Si": 2.21}, "falls_to_a_lower_electronic_state": ["0.07 eV at 85 fs"], "what_came_clear": [{"what": "Ar", "through": "the top", "clear_after_fs": 259, "kinetic_energy_far_away_eV": 0.75, "degrees_from_the_normal": 6, "turned_by_degrees": 174, "cost_of_the_rest_of_its_way_when_taken_out_eV": 0.03}], "greatest_kinetic_energy_of_one_of_the_slab's_atoms_eV": {"Si": {"in_the_trajectory": 7.1, "from_a_head-on_collision_of_two_free_atoms": 24.24}, "F": {"in_the_trajectory": 14.47, "from_a_head-on_collision_of_two_free_atoms": 21.84}}, "where_the_energy_is_at_the_end_eV": {"the_motion_of_all_that_left": 0.75, "the_motion_of_all_that_stayed": 6.67, "potential_energy": 9.54, "taken_up_by_friction": 8.0, "lost_in_changes_of_electronic_state": 0.06, "lost_by_the_total's_error": -0.03}, "some_steps": {"columns": ["fs", "the projectile's depth, Å", "its kinetic energy, eV", "its nearest atom, Å", "the slab's kinetic energy, eV", "the potential energy, eV"], "rows": [[1.2, -4.69, 25.01, "F 3.23", 0.0, -0.01], [7.1, -4.04, 24.87, "F 2.60", 0.0, 0.13], [13.1, -3.39, 23.13, "F 1.99", 0.06, 1.78], [19.7, -2.75, 13.82, "F 1.59", 3.07, 8.13], [21.3, -2.63, 11.22, "F 1.59", 5.28, 8.52], [30.3, -2.14, 6.33, "F 2.28", 16.23, 2.4], [42.3, -1.65, 4.29, "F 2.32", 15.5, 5.19], [61.7, -1.13, 0.87, "Si 2.23", 15.53, 8.53], [101.8, -0.96, 0.38, "Si 3.10", 11.12, 12.46], [141.9, -1.31, 0.52, "F 2.80", 5.83, 16.72], [210.9, -2.53, 0.79, "F 3.11", 6.67, 14.54], [243.9, -3.17, 0.79, "F 3.51", 7.05, 13.43], [285.9, null, null, null, 8.73, 10.33], [369.9, null, null, null, 6.62, 10.09]]}}, "the_hardest_collision": {"about": "The step with the greatest force on the projectile, before anything had left. Its potential energy counts from the slab at rest and the projectile far away, and is a single point in each method on r²SCAN's structures. ", "fs": 21.3, "depth_Å": -2.63, "nearest_atom": "F", "distance_Å": 1.59, "r²SCAN_force_eV_per_Å": 26.4, "the_projectile's_kinetic_energy_eV": 11.22, "potential_energy_eV": {"r²SCAN": 8.52, "r²SCAN+rVV10": 8.41, "PBEsol": 8.11, "RPBE": 8.89}, "the_methods'_spread": "0.78 eV, which is 3% of the impact's energy"}, "afterwards": {"about": "The slab was relaxed in r²SCAN to forces of 0.04 eV/Å, which can leave a few tenths of an eV of strain. The lasting energy is that of this slab, and of each atom or group that was taken out, relaxed and at rest, over the untouched slab's and the free projectile's. The other methods' are single points on r²SCAN's structures. One k-point couples the damage to its periodic images, so each method's value includes +0.18 eV, by which a shifted 2×2 mesh changes r²SCAN's on the same structures.", "lasting_energy_eV (negative is downhill)": {"r²SCAN": 3.26, "r²SCAN+rVV10": 3.21, "PBEsol": 2.93, "RPBE": 3.23}, "methods_on_its_sign": "they agree", "starting_places_with_no_like_atom_within_1_Å": "1 F", "the_furthest_moves_of_over_1_Å": ["F from -0.48 0.35 1.51 to -5.10 3.85 -2.99"]}, "starting_structure": {"about": "36 atoms at and beneath the first contact, relaxed in r²SCAN. All places are in Cartesian Å, with x and y from the aim, and z from the host's top. The line of flight crosses x = y = 0 at z = 0.00.", "cell": [[10.872, 10.872, 0.0], [-10.872, 10.872, 0.0], [0.0, 0.0, 27.1]], "r²SCAN_gap_on_these_k-points_eV": 1.15, "atoms": ["F 1.99 -2.12 1.52", "F 4.71 0.60 1.52", "F -3.45 3.31 1.52", "F -0.73 -4.84 1.52", "F -0.48 0.35 1.51", "F 2.24 3.07 1.51", "F -3.20 -2.37 1.51", "Si -0.09 -0.03 0.00", "Si 1.61 -1.74 0.00", "Si 2.62 2.68 0.00", "Si -2.81 -2.75 0.00", "Si 4.33 0.98 0.00", "Si -1.10 -4.46 0.00", "Si -3.82 3.69 0.00", "Si 3.42 -0.83 -1.19", "Si 0.71 -3.55 -1.19", "Si -2.01 4.60 -1.19", "Si -4.73 1.88 -1.19", "Si 0.82 1.77 -1.20", "Si -1.90 -0.95 -1.20", "Si 3.54 4.49 -1.20", "Si -4.62 -3.66 -1.20", "Si -0.60 3.19 -2.45", "Si -3.31 0.47 -2.45", "Si 4.84 -2.25 -2.45", "Si 2.12 -4.97 -2.45", "Si 2.12 0.47 -2.67", "Si -0.59 -2.25 -2.67", "Si -1.95 1.83 -3.84", "Si 0.77 4.54 -3.84", "Si -4.67 -0.89 -3.84", "Si 0.77 -0.89 -3.99", "Si 3.49 1.82 -3.99", "Si -1.95 -3.61 -3.99", "Si -0.62 0.49 -5.27", "Si 2.15 -2.28 -5.27"]}, "run_times": ["r²SCAN relaxation in VASP (192 atoms): 2,984 s on 32 vCPUs (Intel Xeon).", "single points of a free atom or molecule in VASP, in several spin states (r²SCAN) (1 atoms): 32 s on 16 vCPUs (AMD EPYC).", "a leg of a r²SCAN trajectory in VASP, 5 runs (193 atoms): 7,005 to 8,096 s each on 32 vCPUs (AMD EPYC, Intel Xeon).", "r²SCAN relaxation in VASP, after an impact (192 atoms): 3,760 s on 32 vCPUs (Intel Xeon).", "single points in VASP (r²SCAN, r²SCAN+rVV10, PBEsol, RPBE), 3 runs (192 to 193 atoms): 482 to 705 s each on 32 vCPUs (AMD EPYC, Intel Xeon).", "single points of a free atom or molecule in VASP, in several spin states (r²SCAN, r²SCAN+rVV10, PBEsol, RPBE) (1 atoms): 54 s on 16 vCPUs (AMD EPYC).", "single point in VASP (r²SCAN), 2 runs (192 atoms): 490 to 616 s each on 32 vCPUs (Intel Xeon).", "r²SCAN single point in VASP, with Bader's charges by critic2 (192 atoms): 318 s on 32 vCPUs (AMD EPYC)."]}